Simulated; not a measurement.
{"title": "Diffusion of In through C49 TiSi₂, as an interstitial", "series": ["Guests in C49 TiSi₂, between the sites", "In in silicides, between the sites"], "method": "Plane-wave PAW DFT in our DFT code, in a neutral periodic cell of the ideal crystal, of fixed size, at 0 K, with no zero-point energy or spin–orbit coupling. The learned potential PET-OMat-S 1.0 proposed starting structures, and gives none of the values. r²SCAN relaxed them with quicker settings: a 2×2×2 k-mesh, a smearing of 0.2 eV, coarser grids, larger cores for a host's late metals, and plane waves that fade out around 390 eV. r²SCAN's energies are single points at those structures, on a 5×5×5 mesh (interpolated from a coarser one) with that cutoff at 390 eV and a search for lower electronic and magnetic states, and are extrapolated from a smearing of 0.1 eV to none. PBEsol, RPBE and optB86b-vdW gave single points on the coarse mesh, with spin only where r²SCAN has moments and with those structures stretched to each one's own lattice, and take r²SCAN's correction for the mesh.", "search": "The potential found 23 forms and tried 111 paths between them. r²SCAN then made 28 relaxations, screened the saddles that could matter by single points, and made 18 climbing-image elastic bands, from bent starts. No saddle's vibrations were calculated. The search lets the guest push out a host atom that stays near, but adds no other defect to the ideal crystal. This is diffusion through the perfect lattice, while in a real film grain boundaries are often much faster.", "definitions": "The migration barrier is the highest saddle of the lowest path found on which the guest can travel without end, over the defect's lowest form. The highest saddle over the guest's own element is the solution energy plus the barrier. The guest comes from body-centred tetragonal In. A relaxation volume is by how much the defect would swell the crystal at a fixed shape (which the bulk modulus also assumes), and directions are on the conventional cell's three axes.", "known_errors": "Interstitials' barriers in compounds haven't been checked against measurements. In tests, a final mesh 1.6 times as dense moved 9 barriers by 0.01 eV on average (0.4% of their size, and 0.03 eV at most), and 21 vacancies' formation energies by 0.03 eV on average (1.4% of their size, and 0.13 eV at most). Cells of twice the size moved 14 barriers by 0.09 eV on average (3.0% of their size, and 0.39 eV at most), and 12 vacancies' formation energies by 0.07 eV on average (2.3% of their size, and 0.29 eV at most). VASP in our DFT code's place moved 7 barriers by 0.01 eV on average (0.3% of their size, and 0.02 eV at most), and 4 vacancies' formation energies by 0.01 eV on average (0.3% of their size, and 0.02 eV at most). The search can miss a lower path or form. Of 53 routes that a test searched again, twice as hard and with other potentials, 4 ended with a saddle or a resting form over 0.1 eV lower, and 2 with one that much higher, by up to 23% of the barrier. ", "doubts": ["Some of these results are doubtful; see the notes after them."], "host": {"name": "C49 TiSi₂", "structure": "ZrSi₂ type (C49)", "space_group": "Cmcm (63)", "r²SCAN lattice constants, Å": [3.527, 13.514, 3.565], "r²SCAN bulk modulus, GPa": 139, "supercell": "120 sites, at least 13.2 Å from their images", "formation energy, eV per atom": {"r²SCAN": -0.55, "PBEsol": -0.67, "RPBE": -0.52, "optB86b-vdW": -0.57}, "r²SCAN mean Bader charges, e": {"Ti": 1.25, "Si": -0.62}, "r²SCAN chemical potentials, in eV from the pure elements'": {"Ti-rich (where Si vacancies cost nothing)": {"Ti": -0.25, "Si": -0.71}, "Si-rich": {"Ti": -1.66, "Si": 0.0}}}, "values": {"migration barrier, eV": {"r²SCAN": 2.0, "PBEsol": 2.07, "RPBE": 1.84, "optB86b-vdW": 1.98}, "solution energy, eV": {"r²SCAN": 5.78, "PBEsol": 5.84, "RPBE": 5.65, "optB86b-vdW": 5.73}, "highest saddle over the guest's own element, eV": {"r²SCAN": 7.78, "PBEsol": 7.91, "RPBE": 7.49, "optB86b-vdW": 7.71}, "directions": "That barrier is for travel within the (0 1 0) plane or any equivalent.", "migration barrier in all three dimensions, eV": {"r²SCAN": 2.52, "PBEsol": 2.45, "RPBE": 2.32, "optB86b-vdW": 2.34}, "agreement": "r²SCAN, PBEsol, RPBE and optB86b-vdW put the migration barrier from 1.84 to 2.07 eV, a spread of 11% of r²SCAN's value."}, "rates": {"about": "Each is log₁₀ of a rate in s⁻¹, as ν exp(−E/kT) with that functional's energy. ν is 3.2 THz, the frequency in a sine-shaped well of the limiting hop's r²SCAN height, length and mass. That leaves out the entropy and the number of equivalent hops, which can add two or more decades, and an error of 0.1 eV is 0.75 decades at 400 °C.", "one interstitial's passages over the highest saddle": {"100 °C": {"r²SCAN": -14.5, "PBEsol": -15.4, "RPBE": -12.4, "optB86b-vdW": -14.2}, "400 °C": {"r²SCAN": -2.4, "PBEsol": -3.0, "RPBE": -1.3, "optB86b-vdW": -2.3}, "800 °C": {"r²SCAN": 3.1, "PBEsol": 2.8, "RPBE": 3.9, "optB86b-vdW": 3.2}}}, "the lowest form, in r²SCAN": {"form": "The guest is on a site of Si, 0.03 Å from its centre. An atom of Si (4.1 Å from the guest) lies off the sites, 2.21 Å from an atom of Si.", "guest's nearest atoms' distances, Å": {"Si": [2.55, 2.59, 2.61, 2.63, 3.08, 3.15, 3.15, 3.16], "Ti": [2.75, 2.75, 2.79, 2.8]}, "guest's moment, μB": 0.0, "relaxation volume, Å³": 30.3, "atoms around the guest (x y z from it, Å)": "Si -1.97 0.19 -1.60; Si 1.81 0.01 1.85; Si 1.87 0.05 -1.82; Si -1.86 0.02 1.86; Ti -0.04 -2.04 1.84; Ti 1.82 2.06 -0.01; Ti -0.08 -2.01 -1.92; Ti -1.86 2.09 0.03; Si 1.70 -2.57 -0.02; Si -0.01 2.60 1.77; Si -1.77 -2.60 -0.03; Si -0.02 2.61 -1.78"}, "the highest saddle, in r²SCAN": {"on a hop in which": "the guest moves 2.16 Å, an atom of Si moves 1.97 Å and an atom of Si moves 1.97 Å", "guest's nearest atoms' distances, Å": {"Ti": [2.59, 2.6], "Si": [2.62, 2.62, 2.83, 2.83, 2.9, 2.9, 2.95, 2.96]}, "guest's moment, μB": 0.0, "relaxation volume, Å³": 34.7, "atoms around the guest (x y z from it, Å)": "Ti -1.03 2.19 0.94; Ti 1.04 -2.18 -0.94; Si -2.34 0.74 -0.89; Si 2.35 -0.74 0.89; Si -0.83 0.04 2.70; Si 0.83 -0.04 -2.71; Si -0.85 -2.63 0.88; Si 0.86 2.63 -0.88; Si -2.71 -0.07 1.18; Si 2.72 0.07 -1.18; Ti -2.67 -1.94 -0.87; Ti 2.67 1.94 0.87; Ti 0.94 -2.01 2.69; Ti -0.93 2.02 -2.69"}, "path": {"about": "Energies here are r²SCAN's with the quicker settings, over form A, which is the lowest with the final ones. These hops can be repeated without end, and each round advances the guest by 1.76 Å along [1 0 0] on average.", "forms": {"A": {"energy, eV": 0.0, "form": "The guest is on a site of Si, 0.03 Å from its centre. An atom of Si (4.1 Å from the guest) lies off the sites, 2.21 Å from an atom of Si."}, "B": {"energy, eV": 0.36, "form": "The guest is on a site of Si, 0.3 Å from its centre. An atom of Si (2.4 Å from the guest) lies off the sites, 2.19 Å from an atom of Si."}, "C": {"energy, eV": 0.01, "form": "The guest is on a site of Si, 0.03 Å from its centre. An atom of Si (4.1 Å from the guest) lies off the sites, 2.2 Å from an atom of Si."}, "D": {"energy, eV": 0.42, "form": "The guest is on a site of Si, 0.3 Å from its centre. An atom of Si (2.4 Å from the guest) lies off the sites, 2.19 Å from an atom of Si."}}, "hops": [{"from": "B", "to": "C", "in which": "an atom of Si moves 1.88 Å and an atom of Si moves 1.76 Å", "top, eV": 1.15}, {"from": "C", "to": "A", "in which": "an atom of Si moves 1.76 Å and an atom of Si moves 1.74 Å", "top, eV": 0.84}, {"from": "A", "to": "D", "in which": "an atom of Si moves 1.91 Å and an atom of Si moves 1.79 Å", "top, eV": 1.4}, {"from": "D", "to": "D", "in which": "the guest moves 2.16 Å, an atom of Si moves 1.97 Å and an atom of Si moves 1.97 Å", "top, eV": 1.99}, {"from": "D", "to": "A", "in which": "an atom of Si moves 1.91 Å and an atom of Si moves 1.79 Å", "top, eV": 1.4}, {"from": "A", "to": "C", "in which": "an atom of Si moves 1.76 Å and an atom of Si moves 1.74 Å", "top, eV": 0.84}, {"from": "C", "to": "B", "in which": "an atom of Si moves 1.88 Å and an atom of Si moves 1.76 Å", "top, eV": 1.15}]}, "notes_on_the_results": {"doubts": ["With the quicker settings r²SCAN also found a structure 0.11 eV under the lowest interstitial, in which the defect has come apart or disordered the host. It isn't counted."]}, "run_times": ["r²SCAN relaxation of the perfect supercell, in our DFT code (120 atoms): 64 s on 16 vCPUs (AMD EPYC).", "r²SCAN single points at the full cutoff, on the fine mesh with a search for lower electronic states, and on the coarse mesh, in our DFT code, 6 runs (120 to 121 atoms): 26 to 37 s each on one H100.", "single points in PBEsol, RPBE, optB86b-vdW, in our DFT code, 2 runs (120 to 121 atoms): 12 to 34 s each on one H100.", "relaxations of a reference crystal or molecule in each functional, in our DFT code, 8 runs (2 to 8 atoms): 5 to 69 s each on 8 vCPUs (AMD EPYC).", "a search for forms and paths with the learned potential PET-OMat-S 1.0, which only proposes structures, 2 runs (121 atoms): 1,273 to 1,304 s each on 8 vCPUs (AMD EPYC, Intel Xeon).", "a stretch of the search for the lowest path, which is many r²SCAN relaxations and elastic bands, in our DFT code (121 atoms): 413 s on one H100."]}